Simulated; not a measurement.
{"series": "Adsorption of the compounds M(NMe2)4 on Ge(100)-(2×1), with one Cl on each dimer atom", "what_changes": "the central atom M", "about": "These values are gathered from the members' own records, and the series may have further members that aren't given here. A pair of members is compared in the methods that have both. The methods disagree on it if two put it in opposite orders, each by more than any stated margin, and it's otherwise too close to tell if one is within that margin. Signs are counted likewise. A percentage is null where the mean size is within the margin. Agreement between methods doesn't show that they're right.", "quantities": [{"quantity": "adsorption energy, in eV", "methods_and_checks": ["Plane-wave PAW DFT, with one adsorbate in a periodic slab's cell. A learned potential proposed the poses, r²SCAN+rVV10 relaxed the best, and the other functionals took its lowest structure, which they relaxed again on metals and left as it was elsewhere, so another form may be lower in them. Each value is for the lowest structure found in which the adsorbate stays whole, counted from the clean slab and the free adsorbate, and is negative for binding. A member that reacted in every start, or in effect in its lowest structure, is missing. Reactions weren't searched for and no barrier was calculated, so a member with no remark on a lower product may be only metastable too. Members can also differ in their cell, as each one's coverage shows, and unlike surfaces in their slab's thickness and in how fully they're ended."], "members": [{"member": "Ti(NMe2)4", "note": "0.8 per nm²; no bond to the surface; the search also met a lower product of a reaction, at -1.43 eV in r²SCAN+rVV10; its class is unchecked against measurements; its own record has a doubt", "r²SCAN+rVV10": -0.63, "rev-vdW-DF2": -0.59, "RPBE-D3": -0.58, "HSE06-D3": -0.63}, {"member": "Zr(NMe2)4", "note": "0.8 per nm²; no bond to the surface; the search also met a lower product of a reaction, at -1.43 eV in r²SCAN+rVV10; its class is unchecked against measurements; its own record has a doubt", "r²SCAN+rVV10": -0.66, "rev-vdW-DF2": -0.64, "RPBE-D3": -0.63, "HSE06-D3": -0.66}, {"member": "Sn(NMe2)4", "note": "0.8 per nm²; no bond to the surface; the search also met a lower product of a reaction, at -1.25 eV in r²SCAN+rVV10; its class is unchecked against measurements; its own record has a doubt", "r²SCAN+rVV10": -0.62, "rev-vdW-DF2": -0.61, "RPBE-D3": -0.59, "HSE06-D3": -0.62}, {"member": "Hf(NMe2)4", "note": "0.8 per nm²; no bond to the surface; the search also met a lower product of a reaction, at -1.30 eV in r²SCAN+rVV10; its class is unchecked against measurements; its own record has a doubt", "r²SCAN+rVV10": -0.65, "rev-vdW-DF2": -0.62, "RPBE-D3": -0.61, "HSE06-D3": -0.65}], "agreement": {"margin": 0.05, "all methods": {"on_each_member's_sign": {"agree": 4, "disagree": 0}, "on_each_pair's_order": {"agree": 0, "disagree": 0, "too_close_to_tell": 6}}, "rev-vdW-DF2 against r²SCAN+rVV10": {"on_each_member's_sign": {"agree": 4, "disagree": 0}, "on_each_pair's_order": {"agree": 0, "disagree": 0, "too_close_to_tell": 6}, "mean_difference": 0.025, "mean_absolute_difference_as_percent_of_the_mean_size": 3.9, "mean_absolute_difference_in_changes_between_members_as_percent_of_their_mean_size": null}, "RPBE-D3 against r²SCAN+rVV10": {"on_each_member's_sign": {"agree": 4, "disagree": 0}, "on_each_pair's_order": {"agree": 0, "disagree": 0, "too_close_to_tell": 6}, "mean_difference": 0.0375, "mean_absolute_difference_as_percent_of_the_mean_size": 5.9, "mean_absolute_difference_in_changes_between_members_as_percent_of_their_mean_size": null}, "HSE06-D3 against r²SCAN+rVV10": {"on_each_member's_sign": {"agree": 4, "disagree": 0}, "on_each_pair's_order": {"agree": 0, "disagree": 0, "too_close_to_tell": 6}, "mean_difference": 0.0, "mean_absolute_difference_as_percent_of_the_mean_size": 0.0, "mean_absolute_difference_in_changes_between_members_as_percent_of_their_mean_size": null}}}]}